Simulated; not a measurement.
{"formula": "TiSnF6", "space_group": "C2/c", "property": "elastic stiffness", "method": {"name": "r²SCAN, from the stresses under strains of about 1% with the atoms relaxed, at 0 K", "program": "dft", "known_error": "In our tests of r²SCAN on semiconductors and insulators without moments, the bulk modulus was typically 6% from the measured one (167 crystals), and the shear modulus 4%, mostly too high (57)."}, "notes": ["The constants are the independent ones, in Voigt's notation, with x along a and y in the plane of a and b.", "The first three moduli are a polycrystal's, as Hill's means of Reuss's and Voigt's bounds, and they give the sound speeds and the Debye temperature. The hydrostatic bulk modulus is a single crystal's, in the limit of zero pressure. The minimum conductivity is Cahill's estimate of what vibrations alone would carry in the same solid fully disordered, at high temperature, and isn't the crystal's.", "An elastically stable crystal can still have unstable vibrations.", "The values leave out spin–orbit coupling.", "The remaining notes are on the crystal's structure and ground state.", "The gap of a halide in r²SCAN is typically 25 to 35% too narrow, by our tests."], "caution": "Some of these results are doubtful; see the notes after them.", "structure": {"cell": {"a": 9.748, "b": 5.015, "c": 9.907, "beta": 103.46}, "sites": [["Ti", "4c", 0.25, 0.25, 0], ["Sn", "4e", 0, 0.2419, 0.25], ["F", "8f", 0.0925, 0.417, 0.8781], ["F", "8f", 0.1435, 0.0523, 0.4975], ["F", "8f", 0.1868, 0.3753, 0.1545]], "relaxed_in": "r²SCAN", "starting_structure": "a guess, made by putting other elements into another crystal's structure, and relaxing or resizing it with learned potentials"}, "values": {"bulk_modulus_GPa": 15.8, "shear_modulus_GPa": 15.5, "young_modulus_GPa": 34.9, "poisson_ratio": 0.13, "elastically_stable": true, "elastic_constants_GPa": {"C11": 48.5, "C12": 1.0, "C13": 3.0, "C22": 38.5, "C23": 13.0, "C33": 29.6, "C44": 20.9, "C55": 31.6, "C66": 16.1, "C15": -5.3, "C25": 14.7, "C35": 10.7, "C46": 14.3}, "density_g_per_cm3": 3.96, "hydrostatic_bulk_modulus_GPa": 14.8, "bulk_modulus_bounds_GPa": [14.8, 16.7], "shear_modulus_bounds_GPa": [10.6, 20.4], "universal_anisotropy_index": 4.8, "bulk_over_shear_modulus": 1.02, "young_moduli_along_x_y_z_GPa": [46.6, 29.1, 23.6], "linear_compressibilities_along_x_y_z_per_TPa": [16.5, 22.6, 28.5], "longitudinal_sound_speed_km_per_s": 3.03, "transverse_sound_speed_km_per_s": 1.98, "mean_sound_speed_km_per_s": 2.17, "debye_temperature_K": 263, "minimum_lattice_thermal_conductivity_W_per_m_K": 0.65}, "ground_state": {"method": "r²SCAN", "program": "dft", "energy_above_hull_meV_per_atom": 7, "magnetic_order": "none"}, "notes_on_the_results": {"notes": ["The crystal is so anisotropic that its polycrystal's shear modulus, and what follows from that, is only a rough guide.", "The remaining notes are on the crystal's structure and ground state.", "The crystal lies 7 meV per atom above another structure of this formula, one from our own calculations in space group P-1."]}, "run_times": {"this_property": ["r²SCAN relaxation in a fixed cell for the elastic constants, 9 runs (16 atoms, 72 k-points): from 8 s (2 steps) to 21 s (7 steps) on 16 vCPUs (AMD EPYC), summing to 2.0 min."]}}